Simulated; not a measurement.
{"material": "amorphous Y₃₂Si₂₈Mg₂₇Al₁₃ oxide", "family": "silicate, aluminate and oxynitride glasses", "design": {"Al": 13, "Mg": 27, "Sr": 0, "La": 0, "Y": 32, "Sc": 0, "Ta": 0, "Ti": 0, "nitrogen": 0}, "nominal_atomic_percent": {"Y": 12.77, "Si": 11.18, "Mg": 10.78, "Al": 5.19, "O": 60.08}, "method": "One small cell of this glass, which a learned potential quenched from the melt. r²SCAN in the DFT code relaxed the atoms without spin, in a cell whose volume the potential had set, and HSE06 was run on the result. A gap lies between a cell's highest filled and lowest empty levels at Γ, so tail and defect states count. The formation energy is from the elements' crystals and O₂ and N₂ molecules, with no correction. The quench is many orders of magnitude faster than any real melt's, and the glass has no hydrogen or pores, so a deposited film may be denser or lighter. This composition may crystallise or unmix when it is really melted.", "check_against_measurements": "None of these values has been checked against measurements.", "atoms_in_the_cell": {"Al": 4, "Mg": 8, "O": 47, "Si": 9, "Y": 10}, "shows_crystalline_order": false, "formation_energy_ev_per_atom": -3.237, "r2scan_gap_ev": 4.354, "hse06_gap_ev": 5.382, "relaxation": {"converged": true, "steps": 6, "energy_change_ev": -0.099, "largest_force_left_ev_per_angstrom": 0.032}, "structure_from_the_learned_potential": {"cubic_cell_side_angstrom": 9.982, "positions_angstrom": {"Al": [[2.76, 7.709, 9.866], [5.483, 9.618, 1.776], [2.533, 8.945, 7.187], [4.235, 2.135, 3.466]], "Mg": [[6.632, 3.941, 5.438], [1.2, 5.997, 7.837], [8.193, 9.068, 9.671], [0.506, 7.335, 5.213], [9.584, 6.17, 0.775], [9.523, 2.294, 9.515], [0.958, 8.919, 1.642], [8.628, 7.994, 2.672]], "O": [[4.812, 3.418, 4.468], [1.299, 0.228, 6.993], [2.345, 8.483, 5.456], [9.346, 8.07, 0.819], [2.314, 0.082, 2.559], [4.325, 7.022, 0.218], [7.923, 6.123, 2.151], [2.949, 2.88, 2.476], [9.038, 0.768, 5.862], [8.448, 7.025, 4.545], [4.805, 9.671, 0.145], [5.09, 1.361, 2.086], [5.365, 4.48, 0.548], [0.974, 4.771, 2.401], [2.628, 4.763, 8.368], [8.261, 1.77, 1.176], [1.214, 5.625, 5.874], [5.144, 4.207, 6.928], [4.2, 9.644, 7.437], [7.51, 1.217, 3.71], [7.005, 6.08, 8.44], [5.101, 8.299, 2.817], [2.396, 7.494, 8.147], [1.777, 6.679, 0.979], [6.713, 2.031, 5.992], [8.26, 4.683, 6.715], [0.735, 2.549, 3.81], [7.988, 3.608, 9.208], [8.4, 4.278, 4.19], [9.538, 9.85, 2.902], [6.221, 5.67, 4.116], [3.091, 2.165, 8.631], [4.939, 6.98, 6.215], [9.565, 5.676, 8.885], [7.267, 9.482, 1.694], [3.831, 0.913, 4.728], [6.675, 9.381, 5.485], [2.529, 3.17, 6.253], [9.393, 8.325, 6.832], [0.945, 2.466, 0.988], [0.547, 3.084, 7.893], [3.245, 5.985, 3.251], [2.071, 9.293, 0.039], [9.137, 0.456, 8.6], [0.822, 7.325, 3.215], [6.655, 8.822, 8.394], [5.795, 1.406, 8.567]], "Si": [[5.394, 9.806, 8.606], [1.799, 6.2, 2.556], [7.46, 0.813, 5.293], [2.165, 3.268, 7.881], [8.243, 0.704, 2.367], [9.685, 9.907, 7.177], [7.823, 5.704, 3.744], [8.197, 4.955, 8.323], [1.331, 3.149, 2.411]], "Y": [[1.52, 0.504, 4.42], [0.077, 3.778, 5.647], [2.878, 1.165, 0.697], [4.568, 2.066, 6.656], [6.36, 2.639, 0.323], [4.821, 5.551, 8.649], [3.746, 5.144, 5.42], [5.223, 6.125, 2.048], [7.174, 7.42, 6.589], [4.521, 8.687, 4.868]]}}, "structure_relaxed_by_dft": {"cubic_cell_side_angstrom": 9.982, "positions_angstrom": {"Al": [[2.777, 7.746, 9.878], [5.482, 9.618, 1.764], [2.516, 8.946, 7.196], [4.241, 2.137, 3.46]], "Mg": [[6.635, 3.937, 5.44], [1.202, 5.996, 7.85], [8.181, 9.041, 9.655], [0.473, 7.315, 5.213], [9.568, 6.168, 0.781], [9.536, 2.295, 9.494], [0.955, 8.909, 1.635], [8.614, 7.993, 2.663]], "O": [[4.825, 3.402, 4.478], [1.293, 0.235, 7.024], [2.331, 8.497, 5.459], [9.338, 8.063, 0.819], [2.321, 0.059, 2.557], [4.317, 7.01, 0.248], [7.924, 6.109, 2.159], [2.957, 2.875, 2.466], [9.045, 0.749, 5.856], [8.445, 7.017, 4.541], [4.768, 9.643, 0.145], [5.077, 1.367, 2.055], [5.375, 4.469, 0.565], [0.979, 4.777, 2.379], [2.67, 4.775, 8.274], [8.298, 1.813, 1.212], [1.197, 5.62, 5.877], [5.154, 4.191, 6.93], [4.184, 9.643, 7.445], [7.51, 1.221, 3.719], [7.006, 6.07, 8.469], [5.124, 8.297, 2.815], [2.397, 7.497, 8.164], [1.771, 6.734, 0.994], [6.737, 2.033, 6.007], [8.264, 4.758, 6.71], [0.753, 2.556, 3.796], [7.989, 3.602, 9.176], [8.4, 4.272, 4.196], [9.539, 9.843, 2.892], [6.226, 5.657, 4.121], [3.091, 2.194, 8.622], [4.947, 6.977, 6.23], [9.574, 5.664, 8.9], [7.267, 9.515, 1.668], [3.831, 0.913, 4.72], [6.673, 9.375, 5.474], [2.527, 3.153, 6.226], [9.394, 8.32, 6.856], [0.965, 2.473, 0.972], [0.557, 3.119, 7.891], [3.238, 5.984, 3.26], [2.053, 9.321, 0.032], [9.123, 0.453, 8.604], [0.822, 7.316, 3.232], [6.628, 8.813, 8.4], [5.785, 1.395, 8.578]], "Si": [[5.372, 9.803, 8.613], [1.799, 6.212, 2.547], [7.463, 0.809, 5.301], [2.171, 3.274, 7.85], [8.25, 0.714, 2.376], [9.685, 9.905, 7.186], [7.814, 5.694, 3.748], [8.208, 4.969, 8.325], [1.347, 3.153, 2.396]], "Y": [[1.527, 0.507, 4.4], [0.063, 3.778, 5.644], [2.903, 1.182, 0.69], [4.573, 2.062, 6.656], [6.396, 2.641, 0.321], [4.822, 5.544, 8.666], [3.711, 5.098, 5.462], [5.202, 6.106, 2.064], [7.162, 7.395, 6.586], [4.509, 8.678, 4.866]]}}, "run_times": ["a learned potential's quench at 7 K/ps in LAMMPS, 4 melts to a run, 4 runs (398 to 401 atoms): 3,438 to 3,697 s each on 4 vCPUs (AMD EPYC).", "a learned potential's quench of 6 small cells in LAMMPS (80 atoms): 309 s on 4 vCPUs (AMD EPYC).", "r²SCAN relaxation, 6 runs (78 to 80 atoms): 32 to 63 s each on 16 vCPUs (Intel Xeon).", "r²SCAN single point, 6 runs (78 to 80 atoms): 8 to 15 s each on 16 vCPUs (Intel Xeon).", "HSE06 single point, 6 runs (78 to 80 atoms): 24 to 42 s each on 16 vCPUs (Intel Xeon)."]}